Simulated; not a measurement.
{"material": "I4/mmm TiAl₃(112) on Cmcm BaPdS₂(010)", "family": "metals on semiconductors and insulators", "design": {"substrate": "BaPdS2", "film": "TiAl3", "fit": 1}, "method": "One abrupt interface between two stoichiometric slabs in vacuum, at 0 K, with the film strained to the substrate. Indices are on the axes of each space group's standard setting. Each crystal was relaxed beforehand in r²SCAN+rVV10 in VASP. The learned potential PET-MAD ranked its faces and endings, and with D3 chose the arrangement, and but for magnetic metals and some other magnets set the film's thinning and inner displacements and each slab's far face, which DFT holds as they are. r²SCAN+rVV10 in our DFT code (PAW, 480 eV, dipole correction) relaxed up to 6 Å on each side of the interface, and the same atoms of each slab alone, for up to three pairs of endings. The values are those of the pair with the highest work of separation less the cost of its two cuts, which is the potential's less what the bare slabs gain in DFT. Band edges are those of the unstrained bulk crystals in HSE06, plus any spin–orbit shift from r²SCAN in VASP, lined up by the atoms' potentials in each slab's middle, and followed to the interface along any field there.", "check_against_measurements": {"summary": "The barriers were compared with published measurements on 249 pairs, whatever face was measured and with a pair's two barriers related by its measured gap, and were 0.45 eV off for electrons and 0.53 for holes (root mean square), with the largest misses on wide gaps. Their differences between two substrates under one metal beat predicting none, though for electrons only narrowly without the gaps of over 5 eV, but those between two metals on one substrate didn't: they were 0.44 eV off against 0.38, though 70% of those measured at 0.2 eV or more had the right sign. The works were compared with those of 62 pairs, mostly from liquid drops on ceramics or glass and then raised by 28% (the median by which the solid metals' calculated surface energies exceed their liquids' measured surface tensions), and were 0.76 J/m² too high on average, most of all on nitrides, SiC and diamond, and their differences were worse than predicting none (1.04 against 0.54 J/m²). The dipole is unchecked. Where two metals' barriers were calculated to differ by 0.65 eV or more, the measured difference was typically a third of that, so a ranking of metals is the calculation's, and may not hold in real contacts. The 25 electron barriers that were calculated at 0.6 eV or less, with 1.5 eV or more for holes, were 0.5 eV too low on average. About a fifth of the library was added after this comparison: most of its magnets, ordered alloys and semimetals, every crystal of over 24 atoms, and those with Pr, Nd or a noble gas. Eleven electron barriers with those metals, seven of them Cr's, were then 0.77 eV off, or 0.43 without Cr on BN, which was 2.2 eV too low. Three more were stopped unfinished.", "properties": {"electron barrier": {"bar": "missed, with an error in a change of substrate of 0.63 eV, against a bar of 0.40 and 1.31 for predicting no change", "least_change_taken_as_resolved": "0.65 eV"}, "hole barrier": {"bar": "missed, with an error in a change of substrate of 0.80 eV, against a bar of 0.40 and 1.71 for predicting no change", "least_change_taken_as_resolved": "0.8 eV"}}, "failed": {"a barrier's change between two metals on one substrate": "an error of 0.44 eV, against a bar of 0.40 and 0.38 for predicting no change", "work of separation": "an error in a change of 1.04 J/m², against a bar of 0.45 and 0.54 for predicting no change"}}, "known_limit": "Against measurements of liquid metals on crystals with a gap, this method's works of separation did worse than predicting no change. They are those of ideal, clean faces, and can be many times the measured ones, above all on diamond, SiC and nitrides.", "warnings": ["Nothing tests how far the two crystals would react in time, or whether this interface could be grown. Other faces, endings or oxygen contents can give very different values."], "caution": "Some of these results are doubtful; see the notes after them.", "substrate": {"formula": "BaPdS2", "space_group": "Cmcm", "lattice_lengths_A": [6.777, 10.667, 5.605], "face": "(010)", "cells_in_the_ending": 1, "outer_planes_before_relaxing": "Ba, S₂ at 0.6 Å, Pd₂ at 1.6 Å, S₂ at 2.6 Å", "on_the_relaxed_bare_face": "each element's outermost atom lies at a depth of 0.0 Å for Ba, 0.4 Å for S and 1.4 Å for Pd", "hse06_gap_eV": 1.2, "r2scan_rvv10_gap_without_spin_orbit_coupling_eV": 0.33, "spin_orbit_coupling_included": true, "bare_ionisation_energy_eV": 4.15, "bare_electron_affinity_eV": 2.95}, "film": {"formula": "TiAl3", "space_group": "I4/mmm", "lattice_lengths_A": [3.816, 3.816, 8.548], "face": "(112)", "cells_in_the_ending": 1, "outer_planes_before_relaxing": "TiAl₃, TiAl₃ at 2.3 Å", "on_the_relaxed_bare_face": "each element's outermost atom lies at a depth of 0.0 Å for Al and 0.1 Å for Ti", "note": "The lattice lengths are the unstrained crystal's, and the bare levels the strained film's.", "bare_work_function_eV": 4.19}, "fit": "4 cells of TiAl₃(112) on 3 of BaPdS₂(010), with [1-10] along [001], in 114.0 Å² and 216 atoms; the film is strained by +3.9% and +0.6% in the plane and −0.4% along its normal", "values": {"electron_barrier_eV": 0.14, "hole_barrier_eV": 1.06, "work_of_separation_J_per_m2": 1.01, "shortest_distance_across_A": 2.32, "interface_dipole_eV": 1.09}, "standard_errors": {"electron_barrier_eV": 0.2, "hole_barrier_eV": 0.2, "interface_dipole_eV": 0.2}, "definitions": {"electron_barrier_eV": "The substrate's conduction edge less the Fermi level.", "hole_barrier_eV": "The Fermi level less the substrate's valence edge.", "work_of_separation_J_per_m2": "The energy to part the interface into two relaxed slabs, with the film still strained.", "shortest_distance_across_A": "The shortest distance between an atom of the substrate and one of the film.", "interface_dipole_eV": "How far joining raises the film's levels against the substrate's, from where a common vacuum level puts them.", "standard_errors": "Rough allowances for tied endings, a field in a slab, charge in r²SCAN's bands or a semimetal's gap on the k-mesh. They aren't statistical, and leave out the method's own error."}, "search": ["the learned potential PET-MAD, with D3's dispersion, relaxed 32 placings, and has a work of separation of 1.05 J/m² for this one", "BaPdS₂ ends, before relaxing and in one cell of its face, in Ba, S₂ at 0.6 Å, Pd₂ at 1.6 Å, S₂ at 2.6 Å", "TiAl₃ ends, before relaxing and in one cell of its face, in TiAl₃, TiAl₃ at 2.3 Å"], "other_endings": [], "bonding": "shortest distance across 2.32 Å (Al–S, the film's atom first); contacts within 1.17 times their covalent radii and 0.7 Å of both atoms' shortest: Al–S 3.5 per nm² at 2.32–2.33 Å, Ti–S 5.3 per nm² at 2.41–2.75 Å, Al–Ba 5.3 per nm² at 3.17–3.75 Å", "structure": {"cell_A": [[5.605, 0.0, 0.0], [0.0, 20.331, 0.0], [0.0, 0.0, 51.2]], "symbols": "Ba S S Pd Pd S S Ba Ba S S Pd Pd S S Ba Ba S S Pd Pd S S Ba Ba S S Pd Pd S S Ba Ba S S Pd Pd S S Ba Ba S S Pd Pd S S Ba Ba S S Pd Pd S S Ba Ba S S Pd Pd S S Ba Ba S S Pd Pd S S Ba Ba S S Pd Pd S S Ba Ba S S Pd Pd S S Ba Ba S S Pd Pd S S Ba Ba S S Pd Pd S S Ba Ba S S Pd Pd S S Ba Ba S S Pd Pd S S Ba Ti Al Al Al Ti Al Al Al Ti Al Al Al Ti Al Al Al Ti Al Al Al Ti Al Al Al Ti Al Al Al Ti Al Al Al Ti Al Al Al Ti Al Al Al Ti Al Al Al Ti Al Al Al Ti Al Al Al Ti Al Al Al Ti Al Al Al Ti Al Al Al Ti Al Al Al Ti Al Al Al Ti Al Al Al Ti Al Al Al Ti Al Al Al Ti Al Al Al Ti Al Al Al Ti Al Al Al", "substrate_atoms": 120, "positions_from_the_learned_potential_A": [[1.4, 3.39, 6.56], [4.2, 1.62, 6.9], [4.2, 5.17, 6.9], [2.81, 0.01, 7.95], [5.6, 0.01, 7.95], [1.4, 5.17, 9.02], [1.4, 1.62, 9.02], [4.21, 3.39, 9.59], [1.4, 0.0, 11.72], [4.2, 5.0, 12.3], [4.2, 1.78, 12.3], [2.8, 3.39, 13.33], [0.0, 3.39, 13.33], [1.4, 1.78, 14.35], [1.4, 5.0, 14.35], [4.2, 0.0, 14.93], [1.4, 3.39, 17.05], [4.2, 1.61, 17.63], [4.2, 5.17, 17.63], [2.8, 0.0, 18.66], [0.0, 0.0, 18.66], [1.4, 5.17, 19.69], [1.4, 1.61, 19.69], [4.2, 3.39, 20.26], [1.4, 0.0, 22.39], [4.2, 5.0, 22.96], [4.2, 1.78, 22.96], [2.8, 3.39, 23.99], [0.0, 3.39, 23.99], [1.4, 1.78, 25.02], [1.4, 5.0, 25.02], [4.2, 0.0, 25.6], [1.41, 3.39, 27.65], [4.19, 1.58, 28.26], [4.2, 5.18, 28.31], [2.78, 20.24, 29.28], [0.01, 20.26, 29.28], [1.4, 5.06, 30.71], [1.4, 1.98, 31.67], [4.21, 3.36, 30.58], [1.4, 10.17, 6.56], [4.2, 8.39, 6.9], [4.2, 11.95, 6.9], [2.81, 6.78, 7.95], [5.6, 6.78, 7.95], [1.4, 11.95, 9.02], [1.4, 8.4, 9.02], [4.21, 10.17, 9.59], [1.4, 6.78, 11.72], [4.2, 11.77, 12.3], [4.2, 8.56, 12.3], [2.8, 10.17, 13.33], [0.0, 10.17, 13.33], [1.4, 8.56, 14.35], [1.4, 11.77, 14.35], [4.2, 6.78, 14.93], [1.4, 10.17, 17.05], [4.2, 8.39, 17.63], [4.2, 11.95, 17.63], [2.8, 6.78, 18.66], [0.0, 6.78, 18.66], [1.4, 11.95, 19.69], [1.4, 8.39, 19.69], [4.2, 10.17, 20.26], [1.4, 6.78, 22.39], [4.2, 11.77, 22.96], [4.2, 8.56, 22.96], [2.8, 10.17, 23.99], [0.0, 10.17, 23.99], [1.4, 8.56, 25.02], [1.4, 11.77, 25.02], [4.2, 6.78, 25.6], [1.41, 10.13, 27.64], [4.21, 8.3, 28.29], [4.2, 12.0, 28.35], [2.81, 6.75, 29.63], [5.6, 6.75, 29.62], [1.42, 12.13, 31.26], [1.41, 8.41, 30.8], [4.21, 10.11, 30.52], [1.4, 16.95, 6.56], [4.2, 15.17, 6.9], [4.2, 18.73, 6.9], [2.81, 13.56, 7.95], [5.6, 13.56, 7.95], [1.4, 18.72, 9.02], [1.4, 15.17, 9.02], [4.21, 16.94, 9.59], [1.4, 13.55, 11.72], [4.2, 18.55, 12.3], [4.2, 15.33, 12.3], [2.8, 16.94, 13.33], [0.0, 16.94, 13.33], [1.4, 15.33, 14.35], [1.4, 18.55, 14.35], [4.2, 13.55, 14.93], [1.4, 16.94, 17.05], [4.2, 15.16, 17.63], [4.2, 18.72, 17.63], [2.8, 13.55, 18.66], [0.0, 13.55, 18.66], [1.4, 18.72, 19.69], [1.4, 15.16, 19.69], [4.2, 16.94, 20.26], [1.4, 13.55, 22.39], [4.2, 18.55, 22.96], [4.2, 15.33, 22.96], [2.8, 16.94, 23.99], [0.0, 16.94, 23.99], [1.4, 15.33, 25.02], [1.4, 18.55, 25.02], [4.2, 13.55, 25.6], [1.4, 16.96, 27.67], [4.19, 15.15, 28.31], [4.2, 18.61, 28.09], [2.81, 13.58, 29.66], [0.0, 13.58, 29.64], [1.39, 18.92, 30.67], [1.4, 15.17, 30.76], [4.2, 17.07, 30.52], [4.21, 1.78, 44.55], [1.41, 1.57, 44.64], [2.86, 19.5, 44.58], [5.56, 19.5, 44.59], [1.41, 3.22, 42.37], [4.21, 3.23, 42.29], [0.0, 0.68, 42.34], [2.81, 0.68, 42.33], [4.21, 19.94, 40.06], [1.4, 19.94, 40.06], [2.81, 2.15, 40.07], [0.01, 2.15, 40.07], [1.4, 1.06, 37.79], [4.2, 1.06, 37.79], [0.0, 3.6, 37.79], [2.81, 3.6, 37.79], [4.21, 2.53, 35.46], [1.4, 2.54, 35.5], [2.79, 20.3, 35.53], [0.02, 20.3, 35.53], [1.4, 19.14, 33.06], [4.21, 19.3, 33.29], [5.53, 1.38, 33.34], [2.87, 1.38, 33.33], [4.21, 6.87, 44.55], [1.41, 6.65, 44.64], [2.86, 4.25, 44.58], [5.56, 4.25, 44.59], [1.41, 8.3, 42.37], [4.21, 8.31, 42.29], [0.0, 5.77, 42.34], [2.81, 5.77, 42.33], [4.21, 4.69, 40.06], [1.4, 4.69, 40.06], [2.81, 7.23, 40.07], [0.01, 7.23, 40.07], [1.4, 6.14, 37.79], [4.2, 6.14, 37.79], [0.0, 8.68, 37.79], [2.81, 8.68, 37.79], [4.21, 7.59, 35.55], [1.4, 7.65, 35.56], [2.75, 5.1, 35.57], [0.06, 5.11, 35.57], [1.4, 4.09, 33.12], [4.2, 4.4, 33.51], [0.04, 6.61, 33.27], [2.76, 6.61, 33.27], [4.21, 11.95, 44.55], [1.41, 11.73, 44.64], [2.86, 9.34, 44.58], [5.56, 9.34, 44.59], [1.41, 13.38, 42.37], [4.21, 13.4, 42.29], [0.0, 10.85, 42.34], [2.81, 10.85, 42.33], [4.21, 9.77, 40.06], [1.4, 9.78, 40.06], [2.81, 12.31, 40.07], [0.01, 12.32, 40.07], [1.4, 11.22, 37.79], [4.2, 11.22, 37.79], [0.0, 13.76, 37.79], [2.81, 13.76, 37.79], [4.2, 12.7, 35.45], [1.4, 12.71, 35.47], [2.78, 10.16, 35.56], [0.02, 10.16, 35.56], [1.4, 9.01, 33.16], [4.21, 9.14, 33.47], [0.0, 11.58, 33.31], [2.8, 11.58, 33.31], [4.21, 17.03, 44.55], [1.41, 16.81, 44.64], [2.86, 14.42, 44.58], [5.56, 14.42, 44.59], [1.41, 18.47, 42.37], [4.21, 18.48, 42.29], [0.0, 15.93, 42.34], [2.81, 15.93, 42.33], [4.21, 14.86, 40.06], [1.4, 14.86, 40.06], [2.81, 17.4, 40.07], [0.01, 17.4, 40.07], [1.4, 16.3, 37.79], [4.2, 16.31, 37.79], [0.0, 18.85, 37.79], [2.81, 18.85, 37.79], [4.21, 17.76, 35.56], [1.41, 17.8, 35.57], [2.79, 15.21, 35.55], [0.02, 15.21, 35.55], [1.4, 14.17, 32.97], [4.21, 14.4, 33.26], [0.06, 16.73, 33.44], [2.75, 16.73, 33.44]], "relaxed_positions_A": [[1.4, 3.39, 6.56], [4.2, 1.62, 6.9], [4.2, 5.17, 6.9], [2.81, 0.01, 7.95], [5.6, 0.01, 7.95], [1.4, 5.17, 9.02], [1.4, 1.62, 9.02], [4.21, 3.39, 9.59], [1.4, 0.0, 11.72], [4.2, 5.0, 12.3], [4.2, 1.78, 12.3], [2.8, 3.39, 13.33], [0.0, 3.39, 13.33], [1.4, 1.78, 14.35], [1.4, 5.0, 14.35], [4.2, 0.0, 14.93], [1.4, 3.39, 17.05], [4.2, 1.61, 17.63], [4.2, 5.17, 17.63], [2.8, 0.0, 18.66], [0.0, 0.0, 18.66], [1.4, 5.17, 19.69], [1.4, 1.61, 19.69], [4.2, 3.39, 20.26], [1.4, 0.0, 22.39], [4.2, 5.0, 22.96], [4.2, 1.78, 22.96], [2.8, 3.39, 23.99], [0.0, 3.39, 23.99], [1.4, 1.78, 25.02], [1.4, 5.0, 25.02], [4.2, 0.0, 25.6], [1.4, 3.4, 27.68], [4.2, 1.52, 28.29], [4.21, 5.21, 28.3], [2.8, 20.19, 29.31], [-0.0, 20.19, 29.3], [1.4, 5.01, 30.68], [1.4, 2.05, 31.67], [4.21, 3.37, 30.59], [1.4, 10.17, 6.56], [4.2, 8.39, 6.9], [4.2, 11.95, 6.9], [2.81, 6.78, 7.95], [5.6, 6.78, 7.95], [1.4, 11.95, 9.02], [1.4, 8.4, 9.02], [4.21, 10.17, 9.59], [1.4, 6.78, 11.72], [4.2, 11.77, 12.3], [4.2, 8.56, 12.3], [2.8, 10.17, 13.33], [0.0, 10.17, 13.33], [1.4, 8.56, 14.35], [1.4, 11.77, 14.35], [4.2, 6.78, 14.93], [1.4, 10.17, 17.05], [4.2, 8.39, 17.63], [4.2, 11.95, 17.63], [2.8, 6.78, 18.66], [0.0, 6.78, 18.66], [1.4, 11.95, 19.69], [1.4, 8.39, 19.69], [4.2, 10.17, 20.26], [1.4, 6.78, 22.39], [4.2, 11.77, 22.96], [4.2, 8.56, 22.96], [2.8, 10.17, 23.99], [0.0, 10.17, 23.99], [1.4, 8.56, 25.02], [1.4, 11.77, 25.02], [4.2, 6.78, 25.6], [1.4, 10.15, 27.66], [4.21, 8.34, 28.28], [4.2, 12.01, 28.25], [2.8, 6.78, 29.58], [5.61, 6.78, 29.58], [1.41, 11.84, 31.63], [1.4, 8.42, 30.79], [4.21, 10.18, 30.52], [1.4, 16.95, 6.56], [4.2, 15.17, 6.9], [4.2, 18.73, 6.9], [2.81, 13.56, 7.95], [5.6, 13.56, 7.95], [1.4, 18.72, 9.02], [1.4, 15.17, 9.02], [4.21, 16.94, 9.59], [1.4, 13.55, 11.72], [4.2, 18.55, 12.3], [4.2, 15.33, 12.3], [2.8, 16.94, 13.33], [0.0, 16.94, 13.33], [1.4, 15.33, 14.35], [1.4, 18.55, 14.35], [4.2, 13.55, 14.93], [1.4, 16.94, 17.05], [4.2, 15.16, 17.63], [4.2, 18.72, 17.63], [2.8, 13.55, 18.66], [0.0, 13.55, 18.66], [1.4, 18.72, 19.69], [1.4, 15.16, 19.69], [4.2, 16.94, 20.26], [1.4, 13.55, 22.39], [4.2, 18.55, 22.96], [4.2, 15.33, 22.96], [2.8, 16.94, 23.99], [0.0, 16.94, 23.99], [1.4, 15.33, 25.02], [1.4, 18.55, 25.02], [4.2, 13.55, 25.6], [1.4, 16.94, 27.7], [4.19, 15.26, 28.17], [4.2, 18.58, 28.12], [2.81, 13.63, 29.33], [-0.01, 13.64, 29.32], [1.4, 18.88, 30.73], [1.4, 14.99, 30.68], [4.2, 16.96, 30.56], [4.21, 1.77, 44.63], [1.41, 1.56, 44.71], [2.86, 19.49, 44.66], [5.56, 19.49, 44.66], [1.41, 3.21, 42.45], [4.21, 3.22, 42.37], [0.0, 0.67, 42.41], [2.81, 0.67, 42.41], [4.21, 19.93, 40.14], [1.4, 19.93, 40.14], [2.81, 2.14, 40.14], [0.01, 2.14, 40.14], [1.4, 1.05, 37.87], [4.2, 1.05, 37.87], [0.0, 3.59, 37.87], [2.81, 3.59, 37.87], [4.21, 2.54, 35.51], [1.4, 2.54, 35.56], [2.8, 20.3, 35.6], [0.01, 20.3, 35.6], [1.4, 19.16, 33.12], [4.21, 19.37, 33.29], [5.59, 1.4, 33.4], [2.82, 1.4, 33.4], [4.21, 6.86, 44.63], [1.41, 6.64, 44.71], [2.86, 4.24, 44.66], [5.56, 4.24, 44.66], [1.41, 8.29, 42.45], [4.21, 8.3, 42.37], [0.0, 5.76, 42.41], [2.81, 5.76, 42.41], [4.21, 4.68, 40.14], [1.4, 4.68, 40.14], [2.81, 7.22, 40.14], [0.01, 7.22, 40.14], [1.4, 6.13, 37.87], [4.2, 6.13, 37.87], [0.0, 8.67, 37.87], [2.81, 8.67, 37.87], [4.21, 7.58, 35.6], [1.41, 7.66, 35.63], [2.75, 5.1, 35.66], [0.06, 5.1, 35.66], [1.4, 4.13, 33.13], [4.21, 4.45, 33.58], [0.07, 6.62, 33.37], [2.74, 6.62, 33.37], [4.21, 11.94, 44.63], [1.41, 11.72, 44.71], [2.86, 9.33, 44.66], [5.56, 9.33, 44.66], [1.41, 13.37, 42.45], [4.21, 13.39, 42.37], [0.0, 10.84, 42.41], [2.81, 10.84, 42.41], [4.21, 9.76, 40.14], [1.4, 9.77, 40.14], [2.81, 12.3, 40.14], [0.01, 12.31, 40.14], [1.4, 11.21, 37.87], [4.2, 11.21, 37.87], [0.0, 13.75, 37.87], [2.81, 13.75, 37.87], [4.21, 12.71, 35.51], [1.41, 12.74, 35.57], [2.78, 10.15, 35.66], [0.03, 10.15, 35.66], [1.41, 9.05, 33.17], [4.21, 9.2, 33.53], [-0.01, 11.58, 33.46], [2.83, 11.58, 33.46], [4.21, 17.02, 44.63], [1.41, 16.8, 44.71], [2.86, 14.41, 44.66], [5.56, 14.41, 44.66], [1.41, 18.46, 42.45], [4.21, 18.47, 42.37], [0.0, 15.92, 42.41], [2.81, 15.92, 42.41], [4.21, 14.85, 40.14], [1.4, 14.85, 40.14], [2.81, 17.39, 40.14], [0.01, 17.39, 40.14], [1.4, 16.29, 37.87], [4.2, 16.3, 37.87], [0.0, 18.84, 37.87], [2.81, 18.84, 37.87], [4.21, 17.76, 35.58], [1.4, 17.84, 35.65], [2.79, 15.23, 35.64], [0.02, 15.23, 35.64], [1.4, 14.22, 33.0], [4.21, 14.48, 33.37], [0.08, 16.75, 33.5], [2.72, 16.75, 33.5]], "largest_force_eV_per_A": 0.046}, "notes_on_the_results": {"warnings": ["The Fermi level has reached r²SCAN's own conduction band, whose carriers hold it back, so the barriers are less sure. The edges are read just behind the relaxed atoms.", "The joined cell has rearranged, moving an atom of S in BaPdS₂ by 1.4 Å, and another search could end elsewhere.", "The crystals have begun to react or mix, and the values include that. These atoms have lost at least half of their shortest bonds to their own crystal, and are bonded to the other: 2 S of BaPdS₂ (from Pd to Al)."]}, "run_times": ["structure search with the learned potential PET-MAD and D3 (216 atoms): 341 s on 16 vCPUs (AMD EPYC).", "r²SCAN+rVV10 potentials and edges of a bulk crystal in our DFT code (8 atoms): 9 s on 16 vCPUs (Intel Xeon).", "HSE06 band edges of a bulk crystal in our DFT code (8 atoms): 12 s on 16 vCPUs (AMD EPYC).", "r²SCAN+rVV10 relaxation of a slab in our DFT code, 3 runs (96 to 216 atoms): 142 to 1,596 s each on 16 vCPUs (Intel Xeon).", "r²SCAN+rVV10 single point of a slab in our DFT code (216 atoms): 387 s on 60 vCPUs (Intel Xeon).", "r²SCAN+rVV10 single point of a slab in our DFT code, 2 runs (96 to 120 atoms): 165 to 205 s each on 16 vCPUs (Intel Xeon)."]}